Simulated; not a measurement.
{"series": "Diffusion of Sb along the Σ5 (310)[001] symmetric tilt boundary of metals", "what_changes": "the host", "about": "These values are gathered from the members' own records, and the series may have further members that aren't given here. A pair of members is compared in the methods that have both. The methods disagree on it if two put it in opposite orders, each by more than any stated margin, and it's otherwise too close to tell if one is within that margin. Signs are counted likewise. A percentage is null where the mean size is within the margin. Agreement between methods doesn't show that they're right.", "quantities": [{"quantity": "activation energy in the easiest direction, in eV", "methods_and_checks": ["r²SCAN forms and saddles in the DFT code, from a learned potential's search, with the other methods as single points on those structures, scaled to their own lattices. They're at 0 K, with one defect in a small periodic cell. Each activation energy counts from the lowest state in its own cell, so a boundary that binds the mover can have a higher one than the crystal and still carry more. H, B, C, N and O were made to travel only as interstitials. This sort missed its lab check, of activation energies in metals. Differences between guests in one metal were off by 0.41 eV, or 148% of their measured size. Differences between metals' self-diffusion were off by 0.50 eV, or 54% of their measured size. Most guests' measurements are of the triple product, which includes segregation, and were compared with the route's top over the guest in the perfect crystal. The median of three of our higher-energy boundaries stood for a polycrystal. Each was taken in its easiest direction, though a real polycrystal needs the harder ones too."], "members": [{"member": "Cu (fcc)", "note": "For Sb in place of Cu, with one Cu vacancy, at the boundary: in this narrow cell it can travel through its periodic image, by a closed row of displaced atoms or by leaving a part of itself behind, which is no lone defect's route. Such forms, and the hops whose proposed paths do so, were set aside. ", "r²SCAN": 1.36, "PBEsol": 1.41, "RPBE": 1.18}, {"member": "Mo (bcc)", "r²SCAN": 2.83, "PBEsol": 2.7, "RPBE": 2.57}, {"member": "Rh (fcc)", "note": "For Sb as an interstitial, or on a site beside an interstitial Rh atom, at the boundary: its highest hop along [001] moves 7 atoms at once, by 9.7 Å in all, in a cell only 9.7 Å wide, so its barrier may depend on that width.", "r²SCAN": 1.58, "PBEsol": 1.72, "RPBE": 1.46}, {"member": "Ir (fcc)", "r²SCAN": 2.5, "PBEsol": 2.65, "RPBE": 2.36}], "agreement": {"margin": 0.05, "all methods": {"on_each_member's_sign": {"agree": 4, "disagree": 0}, "on_each_pair's_order": {"agree": 5, "disagree": 0, "too_close_to_tell": 1}}, "PBEsol against r²SCAN": {"on_each_member's_sign": {"agree": 4, "disagree": 0}, "on_each_pair's_order": {"agree": 5, "disagree": 0, "too_close_to_tell": 1}, "mean_difference": 0.0525, "mean_absolute_difference_as_percent_of_the_mean_size": 5.7, "mean_absolute_difference_in_changes_between_members_as_percent_of_their_mean_size": 17.4}, "RPBE against r²SCAN": {"on_each_member's_sign": {"agree": 4, "disagree": 0}, "on_each_pair's_order": {"agree": 6, "disagree": 0}, "mean_difference": -0.175, "mean_absolute_difference_as_percent_of_the_mean_size": 8.5, "mean_absolute_difference_in_changes_between_members_as_percent_of_their_mean_size": 8.6}}}, {"quantity": "segregation energy of the lowest state, in eV (negative where it's bound)", "methods_and_checks": ["r²SCAN forms and saddles in the DFT code, from a learned potential's search, with the other methods as single points on those structures, scaled to their own lattices. They're at 0 K, with one defect in a small periodic cell. Each activation energy counts from the lowest state in its own cell, so a boundary that binds the mover can have a higher one than the crystal and still carry more. H, B, C, N and O were made to travel only as interstitials. This sort missed its lab check, of activation energies in metals. Differences between guests in one metal were off by 0.41 eV, or 148% of their measured size. Differences between metals' self-diffusion were off by 0.50 eV, or 54% of their measured size. Most guests' measurements are of the triple product, which includes segregation, and were compared with the route's top over the guest in the perfect crystal. The median of three of our higher-energy boundaries stood for a polycrystal. Each was taken in its easiest direction, though a real polycrystal needs the harder ones too."], "members": [{"member": "Cu (fcc)", "note": "For Sb in place of Cu, with one Cu vacancy, at the boundary: in this narrow cell it can travel through its periodic image, by a closed row of displaced atoms or by leaving a part of itself behind, which is no lone defect's route. Such forms, and the hops whose proposed paths do so, were set aside. ", "r²SCAN": -1.0, "PBEsol": -1.03, "RPBE": -0.83}, {"member": "Mo (bcc)", "r²SCAN": -0.81, "PBEsol": -0.82, "RPBE": -0.83}, {"member": "Rh (fcc)", "note": "For Sb as an interstitial, or on a site beside an interstitial Rh atom, at the boundary: its highest hop along [001] moves 7 atoms at once, by 9.7 Å in all, in a cell only 9.7 Å wide, so its barrier may depend on that width.", "r²SCAN": -0.66, "PBEsol": -0.72, "RPBE": -0.63}, {"member": "Ir (fcc)", "r²SCAN": -1.3, "PBEsol": -1.44, "RPBE": -1.33}], "agreement": {"margin": 0.05, "all methods": {"on_each_member's_sign": {"agree": 4, "disagree": 0}, "on_each_pair's_order": {"agree": 5, "disagree": 0, "too_close_to_tell": 1}}, "PBEsol against r²SCAN": {"on_each_member's_sign": {"agree": 4, "disagree": 0}, "on_each_pair's_order": {"agree": 6, "disagree": 0}, "mean_difference": -0.06, "mean_absolute_difference_as_percent_of_the_mean_size": 6.4, "mean_absolute_difference_in_changes_between_members_as_percent_of_their_mean_size": 19.9}, "RPBE against r²SCAN": {"on_each_member's_sign": {"agree": 4, "disagree": 0}, "on_each_pair's_order": {"agree": 5, "disagree": 0, "too_close_to_tell": 1}, "mean_difference": 0.0375, "mean_absolute_difference_as_percent_of_the_mean_size": 6.6, "mean_absolute_difference_in_changes_between_members_as_percent_of_their_mean_size": 30.8}}}, {"quantity": "activation energy in the easiest direction less the perfect crystal's, in eV", "methods_and_checks": ["r²SCAN forms and saddles in the DFT code, from a learned potential's search, with the other methods as single points on those structures, scaled to their own lattices. They're at 0 K, with one defect in a small periodic cell. Each activation energy counts from the lowest state in its own cell, so a boundary that binds the mover can have a higher one than the crystal and still carry more. H, B, C, N and O were made to travel only as interstitials. This sort missed its lab check, of activation energies in metals. Differences between guests in one metal were off by 0.41 eV, or 148% of their measured size. Differences between metals' self-diffusion were off by 0.50 eV, or 54% of their measured size. Most guests' measurements are of the triple product, which includes segregation, and were compared with the route's top over the guest in the perfect crystal. The median of three of our higher-energy boundaries stood for a polycrystal. Each was taken in its easiest direction, though a real polycrystal needs the harder ones too."], "members": [{"member": "Cu (fcc)", "note": "For Sb in place of Cu, with one Cu vacancy, at the boundary: in this narrow cell it can travel through its periodic image, by a closed row of displaced atoms or by leaving a part of itself behind, which is no lone defect's route. Such forms, and the hops whose proposed paths do so, were set aside. ", "r²SCAN": -0.27, "PBEsol": -0.33, "RPBE": -0.24}, {"member": "Mo (bcc)", "r²SCAN": -1.36, "PBEsol": -1.31, "RPBE": -1.16}, {"member": "Rh (fcc)", "note": "For Sb as an interstitial, or on a site beside an interstitial Rh atom, at the boundary: its highest hop along [001] moves 7 atoms at once, by 9.7 Å in all, in a cell only 9.7 Å wide, so its barrier may depend on that width.", "r²SCAN": -1.77, "PBEsol": -1.97, "RPBE": -1.65}, {"member": "Ir (fcc)", "r²SCAN": -1.26, "PBEsol": -1.45, "RPBE": -1.15}], "agreement": {"margin": 0.05, "all methods": {"on_each_member's_sign": {"agree": 4, "disagree": 0}, "on_each_pair's_order": {"agree": 5, "disagree": 1}}, "PBEsol against r²SCAN": {"on_each_member's_sign": {"agree": 4, "disagree": 0}, "on_each_pair's_order": {"agree": 5, "disagree": 1}, "mean_difference": -0.1, "mean_absolute_difference_as_percent_of_the_mean_size": 10.7, "mean_absolute_difference_in_changes_between_members_as_percent_of_their_mean_size": 19.1}, "RPBE against r²SCAN": {"on_each_member's_sign": {"agree": 4, "disagree": 0}, "on_each_pair's_order": {"agree": 5, "disagree": 0, "too_close_to_tell": 1}, "mean_difference": 0.115, "mean_absolute_difference_as_percent_of_the_mean_size": 9.9, "mean_absolute_difference_in_changes_between_members_as_percent_of_their_mean_size": 11.3}}}, {"quantity": "activation energy of that mover's dilute flux in the easiest direction less the perfect crystal's, in eV (with the segregation energy counted)", "methods_and_checks": ["r²SCAN forms and saddles in the DFT code, from a learned potential's search, with the other methods as single points on those structures, scaled to their own lattices. They're at 0 K, with one defect in a small periodic cell. Each activation energy counts from the lowest state in its own cell, so a boundary that binds the mover can have a higher one than the crystal and still carry more. H, B, C, N and O were made to travel only as interstitials. This sort missed its lab check, of activation energies in metals. Differences between guests in one metal were off by 0.41 eV, or 148% of their measured size. Differences between metals' self-diffusion were off by 0.50 eV, or 54% of their measured size. Most guests' measurements are of the triple product, which includes segregation, and were compared with the route's top over the guest in the perfect crystal. The median of three of our higher-energy boundaries stood for a polycrystal. Each was taken in its easiest direction, though a real polycrystal needs the harder ones too."], "members": [{"member": "Cu (fcc)", "note": "For Sb in place of Cu, with one Cu vacancy, at the boundary: in this narrow cell it can travel through its periodic image, by a closed row of displaced atoms or by leaving a part of itself behind, which is no lone defect's route. Such forms, and the hops whose proposed paths do so, were set aside. ", "r²SCAN": -1.27, "PBEsol": -1.36, "RPBE": -1.07}, {"member": "Mo (bcc)", "r²SCAN": -2.17, "PBEsol": -2.13, "RPBE": -1.99}, {"member": "Rh (fcc)", "note": "For Sb as an interstitial, or on a site beside an interstitial Rh atom, at the boundary: its highest hop along [001] moves 7 atoms at once, by 9.7 Å in all, in a cell only 9.7 Å wide, so its barrier may depend on that width.", "r²SCAN": -2.44, "PBEsol": -2.7, "RPBE": -2.29}, {"member": "Ir (fcc)", "r²SCAN": -2.56, "PBEsol": -2.89, "RPBE": -2.48}], "agreement": {"margin": 0.05, "all methods": {"on_each_member's_sign": {"agree": 4, "disagree": 0}, "on_each_pair's_order": {"agree": 6, "disagree": 0}}, "PBEsol against r²SCAN": {"on_each_member's_sign": {"agree": 4, "disagree": 0}, "on_each_pair's_order": {"agree": 6, "disagree": 0}, "mean_difference": -0.16, "mean_absolute_difference_as_percent_of_the_mean_size": 8.5, "mean_absolute_difference_in_changes_between_members_as_percent_of_their_mean_size": 30.9}, "RPBE against r²SCAN": {"on_each_member's_sign": {"agree": 4, "disagree": 0}, "on_each_pair's_order": {"agree": 6, "disagree": 0}, "mean_difference": 0.152, "mean_absolute_difference_as_percent_of_the_mean_size": 7.2, "mean_absolute_difference_in_changes_between_members_as_percent_of_their_mean_size": 9.4}}}]}